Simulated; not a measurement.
{"fragment": "F", "formula": "F", "covered_by": "F*, about 17.7 a nm²", "face": "MnP-type RhSi(011)", "about": "Part of a network of reactions for the thermal atomic layer deposition of RhSi on itself. The slab was cut from the crystal at rev-vdW-DF2's lattice (a = 5.570, b = 3.107, c = 6.393 Å), and is 7.0 Å thick, with its lowest 50% of atoms held and Si outermost. In rev-vdW-DF2 it had the lowest surface energy of 38 endings of 9 low-index faces that aren't polar, each in its smallest cell, at chemical potentials midway between those of the film's equilibria with its two neighbouring solids. In rev-vdW-DF2's tests of this slab with Cl, CO and an adatom, a finer k-mesh than the energies' moved an energy of adsorption by up to 0.02 eV (1.2%), and more held layers by 0.05 eV (3.8%), where the percentages are of those energies' mean size. The film is taken to be this form of the crystal, though it may grow in another, or be amorphous.", "method": "Plane-wave PAW DFT. rev-vdW-DF2 made the structures and vibrations, from starts that learned potentials proposed, and r²SCAN+rVV10, optB88-vdW and RPBE are single points on those structures. optB88-vdW is close kin to rev-vdW-DF2, so their agreement shows little. RPBE has no dispersion, so it binds large fragments too weakly, to the slab and to each other. A star marks what is adsorbed. Energies are electronic, with no zero-point energy unless they say so. PET-MAD ran with D3 dispersion.", "no_result": "In DFT no start left it on the surface with the layer and the slab whole, and with no bond to a spectator that would count here as another species. That doesn't show that it can't bind.", "run_times": ["a search for a fragment's layers with the learned potential PET-MAD (128 atoms): 7,575 s on 16 vCPUs (AMD EPYC).", "anneals by molecular dynamics, and relaxations with a learned potential, and not DFT (124 atoms): 117 s on one shared H100.", "relaxations with a learned potential, and not DFT, 2 runs (124 to 125 atoms): 4 to 7 s each on one shared H100.", "rev-vdW-DF2 relaxation of a slab, 7 runs (124 to 125 atoms): 152 to 1,630 s each on 16 vCPUs (AMD EPYC, Intel Xeon).", "rev-vdW-DF2 single point on a slab, with a search for lower electronic states, 2 runs (124 atoms): 38 to 488 s each on 16 vCPUs (AMD EPYC, Intel Xeon).", "a search for a fragment's poses with the learned potential PET-MAD (97 atoms): 79 s on 16 vCPUs (AMD EPYC).", "a search for a fragment's poses among spectators with the learned potential PET-MAD (125 atoms): 1,325 s on 16 vCPUs (Intel Xeon).", "r²SCAN+rVV10 single point on a slab, with a search for lower electronic states (124 atoms): 192 s on 16 vCPUs (AMD EPYC).", "optB88-vdW single point on a slab, with a search for lower electronic states (124 atoms): 58 s on 16 vCPUs (AMD EPYC).", "RPBE single point on a slab, with a search for lower electronic states (124 atoms): 43 s on 16 vCPUs (AMD EPYC)."]}